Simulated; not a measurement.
{"series": "Adsorption of H2S on amorphous HfO₂, beyond DFT", "what_changes": "how the surface is ended", "about": "These values are gathered from the members' own records, and the series may have further members that aren't given here. A pair of members is compared in the methods that have both. The methods disagree on it if two put it in opposite orders, each by more than any stated margin, and it's otherwise too close to tell if one is within that margin. Signs are counted likewise. A percentage is null where the mean size is within the margin. Agreement between methods doesn't show that they're right.", "quantities": [{"quantity": "adsorption energy, in eV", "methods_and_checks": ["Plane-wave PAW DFT, with one adsorbate in a periodic slab's cell. A learned potential proposed the poses, r²SCAN+rVV10 relaxed the best, and the other functionals took its lowest structure, which they relaxed again on metals and left as it was elsewhere, so another form may be lower in them. Each value is for the lowest structure found in which the adsorbate stays whole, counted from the clean slab and the free adsorbate, and is negative for binding. A member that reacted in every start, or in effect in its lowest structure, is missing. Reactions weren't searched for and no barrier was calculated, so a member with no remark on a lower product may be only metastable too. Members can also differ in their cell, as each one's coverage shows, and unlike surfaces in their slab's thickness and in how fully they're ended. The methods beyond DFT are single points on r²SCAN+rVV10's structures. The RPA takes the whole slab and PBEsol's orbitals, and rSE adds renormalised single excitations. A CCSD(T)-corrected value is RPA+rSE's on the slab, or failing that r²SCAN+rVV10's, plus CCSD(T)'s difference from it on a capped cluster."], "members": [{"member": "amorphous HfO₂ with 6.7 F per nm²", "note": "0.8 per nm²; S bonded to the surface's Hf at 2.80 Å; counted from a metastable form of the clean slab; in r²SCAN+rVV10 its class is unchecked against measurements; in RPA+rSE its class is unchecked against measurements", "RPA+rSE": -0.83, "RPA": -0.78, "r²SCAN+rVV10": -0.89, "rev-vdW-DF2": -0.77, "RPBE-D3": -0.73, "HSE06-D3": -0.9, "ωB97M-V": -0.82}, {"member": "amorphous HfO₂ with 6.7 OH per nm²", "note": "0.8 per nm²; S bonded to the surface's Hf at 3.04 Å, reaching below the outermost atoms; in r²SCAN+rVV10 its class is unchecked against measurements; in RPA+rSE its class is unchecked against measurements", "RPA+rSE": -0.65, "RPA": -0.49, "r²SCAN+rVV10": -0.63, "rev-vdW-DF2": -0.55, "RPBE-D3": -0.56, "HSE06-D3": -0.7, "ωB97M-V": -0.65}], "agreement": {"margin": 0.05, "all methods": {"on_each_member's_sign": {"agree": 2, "disagree": 0}, "on_each_pair's_order": {"agree": 1, "disagree": 0}}, "RPA against RPA+rSE": {"on_each_member's_sign": {"agree": 2, "disagree": 0}, "on_each_pair's_order": {"agree": 1, "disagree": 0}, "mean_difference": 0.105, "mean_absolute_difference_as_percent_of_the_mean_size": 14.2, "mean_absolute_difference_in_changes_between_members_as_percent_of_their_mean_size": 61.1}, "r²SCAN+rVV10 against RPA+rSE": {"on_each_member's_sign": {"agree": 2, "disagree": 0}, "on_each_pair's_order": {"agree": 1, "disagree": 0}, "mean_difference": -0.02, "mean_absolute_difference_as_percent_of_the_mean_size": 5.4, "mean_absolute_difference_in_changes_between_members_as_percent_of_their_mean_size": 44.4}, "rev-vdW-DF2 against RPA+rSE": {"on_each_member's_sign": {"agree": 2, "disagree": 0}, "on_each_pair's_order": {"agree": 1, "disagree": 0}, "mean_difference": 0.08, "mean_absolute_difference_as_percent_of_the_mean_size": 10.8, "mean_absolute_difference_in_changes_between_members_as_percent_of_their_mean_size": 22.2}, "RPBE-D3 against RPA+rSE": {"on_each_member's_sign": {"agree": 2, "disagree": 0}, "on_each_pair's_order": {"agree": 1, "disagree": 0}, "mean_difference": 0.095, "mean_absolute_difference_as_percent_of_the_mean_size": 12.8, "mean_absolute_difference_in_changes_between_members_as_percent_of_their_mean_size": 5.6}, "HSE06-D3 against RPA+rSE": {"on_each_member's_sign": {"agree": 2, "disagree": 0}, "on_each_pair's_order": {"agree": 1, "disagree": 0}, "mean_difference": -0.06, "mean_absolute_difference_as_percent_of_the_mean_size": 8.1, "mean_absolute_difference_in_changes_between_members_as_percent_of_their_mean_size": 11.1}, "ωB97M-V against RPA+rSE": {"on_each_member's_sign": {"agree": 2, "disagree": 0}, "on_each_pair's_order": {"agree": 1, "disagree": 0}, "mean_difference": 0.005, "mean_absolute_difference_as_percent_of_the_mean_size": 0.7, "mean_absolute_difference_in_changes_between_members_as_percent_of_their_mean_size": 5.6}}}]}